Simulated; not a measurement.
{"series": "Sc at the grain boundaries of Mo (bcc)", "what_changes": "the boundary", "about": "These values are gathered from the members' own records, and the series may have further members that aren't given here. A pair of members is compared in the methods that have both. The methods disagree on it if two put it in opposite orders, each by more than any stated margin, and it's otherwise too close to tell if one is within that margin. Signs are counted likewise. A percentage is null where the mean size is within the margin. Agreement between methods doesn't show that they're right.", "quantities": [{"quantity": "segregation energy, in eV: the guest's lowest form at the boundary less its lowest in the bulk, so negative where it's bound", "methods_and_checks": ["r²SCAN relaxations, from a learned potential's search, with the other methods as single points on those structures, scaled to their own lattices. They're at 0 K, with one guest in a small periodic cell. In our tests on 14 cases in metals, twice the area moved the lowest segregation energy by 0.04 eV on average (6% of the mean size, and at most 0.20 eV), and the change in the work of separation by 0.05 eV on average (5% of the mean size, and at most 0.39 eV). Harder searches on other potentials found a form over 0.05 eV lower, in the bulk or at the boundary, in none of 40 random cases, and on the faces in 1 of 40. This sort missed its lab check, of segregation energies in metals. Differences between guests' enthalpies in one metal were off by 0.43 eV, or 139% of their measured size. The median of three of our higher-energy boundaries stood for a polycrystal. Ours is the lowest site's energy at 0 K, while a measurement is made hot, and averages over many sites."], "members": [{"member": "Σ3 (112)[1-10] symmetric tilt boundary", "r²SCAN": 0.0, "PBEsol": 0.04, "RPBE": 0.01}, {"member": "Σ3 (110) twist boundary", "r²SCAN": 0.12, "PBEsol": 0.15, "RPBE": 0.12}, {"member": "Σ5 (310)[001] symmetric tilt boundary", "r²SCAN": -0.34, "PBEsol": -0.29, "RPBE": -0.31}, {"member": "Σ13 (431)[-111] symmetric tilt boundary", "r²SCAN": -0.73, "PBEsol": -0.66, "RPBE": -0.69}, {"member": "Σ11 (332)[1-10] symmetric tilt boundary", "r²SCAN": -0.55, "PBEsol": -0.48, "RPBE": -0.52}, {"member": "Σ13 (510)[001] symmetric tilt boundary", "r²SCAN": -1.06, "PBEsol": -0.97, "RPBE": -1.02}, {"member": "Σ7 (321)[-111] symmetric tilt boundary", "r²SCAN": -0.76, "PBEsol": -0.69, "RPBE": -0.73}, {"member": "Σ3 (111)[1-10] symmetric tilt boundary", "r²SCAN": -0.45, "PBEsol": -0.31, "RPBE": -0.41}, {"member": "Σ17 (530)[001] symmetric tilt boundary", "r²SCAN": -0.48, "PBEsol": -0.39, "RPBE": -0.45}, {"member": "Σ9 (114)[1-10] symmetric tilt boundary", "r²SCAN": -1.38, "PBEsol": -1.26, "RPBE": -1.31}, {"member": "Σ19 (116)[1-10] symmetric tilt boundary", "r²SCAN": -1.27, "PBEsol": -1.25, "RPBE": -1.27}, {"member": "Σ5 (210)[001] symmetric tilt boundary", "r²SCAN": -0.61, "PBEsol": -0.46, "RPBE": -0.55}, {"member": "Σ9 (221)[1-10] symmetric tilt boundary", "r²SCAN": -1.34, "PBEsol": -1.18, "RPBE": -1.25}, {"member": "Σ5 (001) twist boundary", "r²SCAN": -0.45, "PBEsol": -0.33, "RPBE": -0.4}], "agreement": {"margin": 0.05, "all methods": {"on_each_member's_sign": {"agree": 13, "disagree": 0, "too_close_to_tell": 1}, "on_each_pair's_order": {"agree": 81, "disagree": 1, "too_close_to_tell": 9}}, "PBEsol against r²SCAN": {"on_each_member's_sign": {"agree": 13, "disagree": 0, "too_close_to_tell": 1}, "on_each_pair's_order": {"agree": 81, "disagree": 1, "too_close_to_tell": 9}, "mean_difference": 0.0871, "mean_absolute_difference_as_percent_of_the_mean_size": 12.8, "mean_absolute_difference_in_changes_between_members_as_percent_of_their_mean_size": 9.9}, "RPBE against r²SCAN": {"on_each_member's_sign": {"agree": 13, "disagree": 0, "too_close_to_tell": 1}, "on_each_pair's_order": {"agree": 83, "disagree": 0, "too_close_to_tell": 8}, "mean_difference": 0.0371, "mean_absolute_difference_as_percent_of_the_mean_size": 5.5, "mean_absolute_difference_in_changes_between_members_as_percent_of_their_mean_size": 5.3}}}, {"quantity": "change in the ideal work of separation, in eV for each guest, when the boundary is parted into two free faces, with the guest in its lowest form on or just under either face", "methods_and_checks": ["r²SCAN relaxations, from a learned potential's search, with the other methods as single points on those structures, scaled to their own lattices. They're at 0 K, with one guest in a small periodic cell. In our tests on 14 cases in metals, twice the area moved the lowest segregation energy by 0.04 eV on average (6% of the mean size, and at most 0.20 eV), and the change in the work of separation by 0.05 eV on average (5% of the mean size, and at most 0.39 eV). Harder searches on other potentials found a form over 0.05 eV lower, in the bulk or at the boundary, in none of 40 random cases, and on the faces in 1 of 40. This sort passed its lab check, of the sign of a guest's effect on cohesion in metals. Most of those measurements are loose, and the size of the change is unchecked."], "members": [{"member": "Σ3 (112)[1-10] symmetric tilt boundary", "r²SCAN": -1.19, "PBEsol": -1.25, "RPBE": -1.1}, {"member": "Σ3 (110) twist boundary", "r²SCAN": -1.21, "PBEsol": -1.22, "RPBE": -1.13}, {"member": "Σ5 (310)[001] symmetric tilt boundary", "r²SCAN": -1.37, "PBEsol": -1.41, "RPBE": -1.25}, {"member": "Σ13 (431)[-111] symmetric tilt boundary", "r²SCAN": -0.54, "PBEsol": -0.63, "RPBE": -0.47}, {"member": "Σ11 (332)[1-10] symmetric tilt boundary", "r²SCAN": -1.0, "PBEsol": -1.09, "RPBE": -0.9}, {"member": "Σ13 (510)[001] symmetric tilt boundary", "r²SCAN": -0.74, "PBEsol": -0.77, "RPBE": -0.61}, {"member": "Σ7 (321)[-111] symmetric tilt boundary", "r²SCAN": -0.51, "PBEsol": -0.59, "RPBE": -0.43}, {"member": "Σ3 (111)[1-10] symmetric tilt boundary", "r²SCAN": -1.0, "PBEsol": -1.14, "RPBE": -0.93}, {"member": "Σ17 (530)[001] symmetric tilt boundary", "r²SCAN": -1.22, "PBEsol": -1.3, "RPBE": -1.11}, {"member": "Σ9 (114)[1-10] symmetric tilt boundary", "r²SCAN": -0.15, "PBEsol": -0.23, "RPBE": -0.1}, {"member": "Σ19 (116)[1-10] symmetric tilt boundary", "r²SCAN": -0.49, "PBEsol": -0.47, "RPBE": -0.33}, {"member": "Σ5 (210)[001] symmetric tilt boundary", "r²SCAN": -1.1, "PBEsol": -1.25, "RPBE": -1.02}, {"member": "Σ9 (221)[1-10] symmetric tilt boundary", "r²SCAN": -0.31, "PBEsol": -0.5, "RPBE": -0.27}, {"member": "Σ5 (001) twist boundary", "note": "The host's moves on the faces count from a stored cell, which moves by up to 0.5 Å with no guest.", "r²SCAN": -1.2, "PBEsol": -1.29, "RPBE": -1.11}], "agreement": {"margin": 0.05, "all methods": {"on_each_member's_sign": {"agree": 14, "disagree": 0}, "on_each_pair's_order": {"agree": 76, "disagree": 0, "too_close_to_tell": 15}}, "PBEsol against r²SCAN": {"on_each_member's_sign": {"agree": 14, "disagree": 0}, "on_each_pair's_order": {"agree": 76, "disagree": 0, "too_close_to_tell": 15}, "mean_difference": -0.0793, "mean_absolute_difference_as_percent_of_the_mean_size": 9.6, "mean_absolute_difference_in_changes_between_members_as_percent_of_their_mean_size": 13.9}, "RPBE against r²SCAN": {"on_each_member's_sign": {"agree": 14, "disagree": 0}, "on_each_pair's_order": {"agree": 81, "disagree": 0, "too_close_to_tell": 10}, "mean_difference": 0.0907, "mean_absolute_difference_as_percent_of_the_mean_size": 10.6, "mean_absolute_difference_in_changes_between_members_as_percent_of_their_mean_size": 8.0}}}]}